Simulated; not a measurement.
{"title": "Electromigration barriers: the divacancy in RhSi", "crystal": {"formula": "RhSi", "structure": "B20", "space group": "P2_13 (198)", "r²SCAN conventional cell's edges in Å, and its angles": [4.683, 4.683, 4.683, 90.0, 90.0, 90.0]}, "method": "Plane-wave PAW DFT in our DFT code, in a periodic cell of 128 sites, at the perfect crystal's lattice at 0 K, with no spin–orbit coupling or zero-point energy. The learned potential PET-MAD proposed the starting structures, and gives none of the values. Structures and vibrations are r²SCAN's, without spin, with 0.25 eV of Gaussian smearing and k-points about 0.24 Å⁻¹ apart. Energies are single points on an interpolated mesh that is three times as fine, extrapolated from 0.15 eV of smearing to none, each with a search for lower electronic and magnetic states at 0.34 Å⁻¹. PBEsol and RPBE take those structures, scaled to their own volumes of the crystal. The smooth cutoff's middle is 450 eV in r²SCAN and 360 eV in the others. Each energy is corrected to zero pressure, by r²SCAN's stress and bulk modulus. The vibrations of form 2, form 4, form 5, form 3 and form 6 were run separately, in 102 minutes on an H100, and aren't among its listed runs.", "lab_check": "This method missed its lab check. The main method differed from the measured values of 12 energies of vacancies' formation and migration by 12% on average; 5 elements' activation energies of self-diffusion by 3% on average; 5 elements' diffusion coefficients at high temperatures by a factor of 6.9 on average (all too low); 7 tracers' activation energies in compounds by 27% on average (5 too high); and 4 tracers' diffusion coefficients in compounds by a factor of 110 on average (all too low). Those are in Al, Co, Cu, Mo, MoSi2, Ni2Si, Ni3Al, NiAl, TiAl and W, and we found no firm value for Ru, Rh or Ir. Only the compounds' tracers were outside our limits. Compounds were taken as exactly stoichiometric, though a slight excess of one element can move their energies by more than these misses.", "our_tests": "In r²SCAN, in five or six crystals of high symmetry, cells of over twice the size moved 24 single defects' formation energies by 2% on average (0.13 eV at most), and 10 vacancies' barriers by 2% (0.08 eV). One of those cells' 9 searches for an interstitial missed its lowest form, by 0.2 eV. Denser k-points moved such energies by under 1% on average, and prefactors by up to threefold. A second search, on another potential, repeated 20 of 20 defects' barriers, and VASP's single points differed on 13 by under 1% on average (0.04 eV at most). A search can still miss a lower form or route. ", "about": "As this defect travels it carries 1 Rh atom the other way and 1 Si atom the other way. A migration barrier is the highest saddle of the lowest route found on which the defect advances without end, over the lowest form that has the same atoms, which needn't lie on that route. How much it carries depends on its number too, so the activation energy adds its formation energy, with atoms taken from or given to the bulk. That is an effective energy at 300 °C, with the chemical potentials that the bulk's single defects set at the exact composition. Rates are from classical harmonic transition-state theory, with the forms in equilibrium with each other, and are poor for barriers under about 0.15 eV. All methods use r²SCAN's vibrations of all the free atoms, in which any mode under 1.0 THz counts as that, but for a saddle's unstable one. Diffusion is that of a walk on the listed hops. A hop with no prefactor of its own takes that of r²SCAN's limiting one, and a form with no vibrations of its own takes the entropy of r²SCAN's lowest. The walk's count of parallel paths can be threefold off. The temperatures stand for a working chip, an accelerated test and the hottest step in making its wiring, at zero pressure. The current's force isn't calculated here. Lengths are in Å, volumes in Å³, charges in e and moments in μB. Bader charges are rough, and are left out where the program found their basins unstable.", "search": {"about": "The potential tried hops of near atoms of either element into an empty site, and of two in a chain where one alone fell back. The defect had to stay within about 5 Å across, with at most three further misplaced atoms or empty sites. It sought no saddle over 7 eV. r²SCAN screened the likely hops by single points, and refined the lowest routes by climbing-image elastic bands.", "on the potential": {"forms": 148, "elastic bands": 370}, "in r²SCAN": {"single points": 36, "relaxations": 11, "elastic bands": 11}}, "effective formation energy of its lowest form, eV": {"r²SCAN": 2.1, "PBEsol": 2.45, "RPBE": 1.87, "spread": "0.58 eV, or 27% of their mean size"}, "binding energy of form 1 against its parts far apart (Si vacancy and Rh vacancy), in eV, positive if bound": {"r²SCAN": 0.18, "PBEsol": 0.16, "RPBE": 0.16}, "supercell": [[9.3657, 9.3657, 0.0], [9.3657, 0.0, 9.3657], [9.3657, -9.3657, 0.0]], "perfect crystal, in r²SCAN": {"Si": {"mean Bader charge": 0.81, "mean Bader volume": 10.2}, "Rh": {"mean Bader charge": -0.81, "mean Bader volume": 15.41}}, "forms, with energies over each method's lowest": [{"form": 1, "energy, eV": {"r²SCAN": 0.0, "PBEsol": 0.02, "RPBE": 0.0}, "in r²SCAN": {"parts": [{"part": "Si vacancy", "neighbours": {"Rh": "3 at 2.53, 1 at 2.56, 3 at 2.61", "Si": "2 at 2.77, 4 at 2.79"}, "neighbours in the perfect cell": {"Rh": "3 at 2.48, 4 at 2.53", "Si": "6 at 2.90"}, "neighbours' mean Bader charges": {"Rh": -0.81, "Si": 0.74}}, {"part": "Rh vacancy", "neighbours": {"Si": "4 at 2.43, 3 at 2.56", "Rh": "3 at 2.74, 1 at 2.81, 2 at 2.83"}, "neighbours in the perfect cell": {"Si": "3 at 2.48, 4 at 2.53", "Rh": "6 at 2.89"}, "neighbours' mean Bader charges": {"Si": 0.85, "Rh": -0.91}}], "the parts' distances from each other": [5.28], "structure": {"elements, in order": "Si63Rh63", "positions": [[19.5157, 1.6641, 3.1401], [10.9736, -6.2977, 0.7737], [3.0777, 0.7487, 1.5646], [13.2154, -5.4376, 3.9911], [14.7895, 6.2816, 3.0839], [6.2933, -1.6099, 0.7442], [7.8424, -3.9015, 1.6672], [8.6919, -0.8255, 3.904], [5.456, 1.6069, 3.0927], [6.2681, 3.0807, 0.7544], [7.7671, 0.7348, 1.6081], [8.6196, 3.939, 3.9513], [24.1409, 1.5976, 7.7539], [15.6215, -6.2927, 5.3982], [7.7819, 0.7272, 6.2804], [17.9836, -5.4322, 8.616], [14.7631, -3.0927, 3.0923], [15.6364, -1.598, 0.7461], [7.7549, 5.4264, 1.6042], [18.0015, -0.7136, 3.9403], [10.9219, -1.6692, 0.8198], [12.3479, -3.9032, 1.6708], [13.3085, -0.7459, 3.9392], [19.4737, 6.2726, 7.7451], [10.9134, -1.6739, 5.3228], [12.4228, -3.9227, 6.2525], [13.3022, -0.7414, 8.6159], [10.1083, 1.5965, 3.0879], [10.9623, 3.0805, 0.7378], [12.4583, 0.7447, 1.6012], [13.3117, 3.9402, 3.9421], [10.111, 1.5946, 7.7473], [10.9628, 3.0741, 5.4206], [12.4502, 0.7252, 6.2688], [13.2946, 3.9457, 8.6305], [10.0982, 6.2722, 3.0806], [10.9736, 7.7764, 0.7302], [12.4454, 5.4164, 1.5868], [13.3, 8.5884, 3.9432], [19.4752, -3.0784, 7.7647], [20.3541, -1.5709, 5.4213], [12.4353, 5.4252, 6.2897], [22.6608, -0.7331, 8.6292], [14.7853, -3.0901, 7.7665], [15.6531, -1.5955, 5.4227], [17.1275, -3.9357, 6.287], [17.9966, -0.7428, 8.6296], [14.8051, 1.6136, 3.0842], [15.6617, 3.0906, 0.7476], [17.1446, 0.7547, 1.6142], [18.0452, 4.0374, 3.9113], [14.8031, 1.6035, 7.7608], [15.6712, 3.0943, 5.4295], [17.1324, 0.7468, 6.2808], [17.9956, 3.9431, 8.6245], [14.7687, 6.2791, 7.782], [15.6303, 7.7722, 5.4227], [17.1448, 5.4173, 6.2867], [17.9905, 8.6248, 8.6126], [19.481, 1.6069, 7.7773], [20.3819, 3.051, 5.3553], [21.7526, 0.7973, 6.2477], [22.683, 3.9434, 8.6293], [13.3508, -6.4155, 1.7582], [11.0159, -5.4778, 3.0643], [10.0593, -8.6651, 0.6761], [8.6419, -1.6242, 1.6194], [7.67, -3.0236, 4.0146], [6.3218, -0.7064, 3.0471], [5.4087, -3.9725, 0.7213], [8.6536, 3.0463, 1.6418], [7.7339, 1.6114, 4.0005], [15.6977, -5.3744, 3.0551], [5.3965, 0.7044, 0.6955], [18.0111, -6.3122, 6.3085], [17.0955, -7.7358, 8.6443], [15.6613, -5.4066, 7.726], [14.6328, -8.6641, 5.3045], [18.0665, -1.6283, 1.6641], [17.0969, -3.0403, 3.9761], [15.6928, -0.705, 3.0476], [14.6912, -4.0143, 0.7297], [13.3466, -1.6202, 1.6228], [12.4689, -3.0386, 3.9771], [11.0275, -0.6526, 3.02], [10.0451, -4.0193, 0.6444], [13.3564, -1.6333, 6.3136], [12.4162, -3.0522, 8.655], [11.0055, -0.7206, 7.7001], [10.067, -4.0018, 5.4499], [13.3385, 3.0577, 1.6296], [12.4338, 1.6497, 3.9837], [10.9914, 3.9702, 3.0517], [10.0672, 0.7074, 0.7074], [13.3504, 3.0394, 6.3254], [12.4189, 1.6466, 8.6597], [20.3765, -5.4075, 7.7096], [10.0773, 0.7037, 5.3877], [3.9661, -1.6412, 1.6237], [12.3891, 6.3199, 3.9604], [20.4498, -0.5828, 3.0421], [10.0671, 5.3883, 0.6967], [22.6947, -1.6476, 6.3298], [21.7689, -3.0476, 8.6685], [20.3622, -0.7071, 7.7491], [19.4364, -3.9659, 5.3937], [18.038, -1.6074, 6.3033], [17.0974, -3.049, 8.6472], [15.6856, -0.7138, 7.7376], [14.7641, -3.9787, 5.4109], [8.6542, -6.3168, 1.6327], [17.1153, 1.6636, 3.9815], [15.6876, 3.9801, 3.0528], [14.7752, 0.7188, 0.7126], [18.0466, 3.0284, 6.3396], [17.0968, 1.6369, 8.665], [15.6881, 3.9883, 7.7377], [14.7735, 0.7139, 5.3874], [8.6492, -1.634, 6.3218], [17.0666, 6.3384, 8.6891], [25.0308, -0.6804, 7.699], [14.7239, 5.3762, 5.3977], [13.3206, -6.3506, 6.2707], [21.7893, 1.6317, 8.6627], [20.399, 3.9594, 7.7341], [19.488, 0.7306, 5.3584]]}}}, {"form": 2, "energy, eV": {"r²SCAN": 0.01, "PBEsol": 0.02, "RPBE": 0.01}, "in r²SCAN": {"parts": ["Si vacancy", "Rh vacancy"], "the parts' distances from each other": [3.83], "its vibrations' entropy over form 1's, with thermal expansion, in k": 0.0, "its share of these defects at 300 °C": 0.24}}, {"form": 3, "energy, eV": {"r²SCAN": 0.03, "PBEsol": 0.0, "RPBE": 0.03}, "in r²SCAN": {"parts": ["Si vacancy", "Rh vacancy"], "the parts' distances from each other": [2.53], "its vibrations' entropy over form 1's, with thermal expansion, in k": -0.4, "its share of these defects at 300 °C": 0.1}}, {"form": 4, "energy, eV": {"r²SCAN": 0.04, "PBEsol": 0.05, "RPBE": 0.04}, "in r²SCAN": {"parts": ["Si vacancy", "Rh vacancy"], "the parts' distances from each other": [4.79], "its vibrations' entropy over form 1's, with thermal expansion, in k": -0.2, "its share of these defects at 300 °C": 0.12}}, {"form": 5, "energy, eV": {"r²SCAN": 0.04, "PBEsol": 0.06, "RPBE": 0.04}, "in r²SCAN": {"parts": ["Si vacancy", "Rh vacancy"], "the parts' distances from each other": [4.45], "its vibrations' entropy over form 1's, with thermal expansion, in k": -0.2, "its share of these defects at 300 °C": 0.12}}, {"form": 6, "energy, eV": {"r²SCAN": 0.05, "PBEsol": 0.04, "RPBE": 0.04}, "in r²SCAN": {"parts": ["Si vacancy", "Rh vacancy"], "the parts' distances from each other": [2.48], "its vibrations' entropy over form 1's, with thermal expansion, in k": 0.0, "its share of these defects at 300 °C": 0.12}}, {"form": 7, "energy, eV": {"r²SCAN": 0.3, "PBEsol": 0.31, "RPBE": 0.31}, "in r²SCAN": {"parts": ["Si vacancy", "Rh vacancy"], "the parts' distances from each other": [2.53], "other atoms far off any site, with that distance": [["Si", 1.36]]}}, {"form": 8, "energy, eV": {"r²SCAN": 0.8, "PBEsol": 0.73, "RPBE": 0.71}, "in r²SCAN": {"parts": ["Rh vacancy", "Rh vacancy", "Rh on Si's site"], "the parts' distances from each other, from an antisite's lattice site": [2.89, 2.48, 2.53], "other atoms far off any site, with that distance": [["Rh", 1.01]]}}], "hops, with energies likewise": [{"hop": 1, "from form": 3, "to form": 7, "moves": ["Si goes 1.25 Å, from Si's site to off the sites"], "saddle, eV": {"r²SCAN": 0.33, "PBEsol": 0.3, "RPBE": 0.32}}, {"hop": 2, "from form": 6, "to form": 7, "moves": ["Si goes 1.61 Å along about ⟨1-11⟩, from Si's site to off the sites"], "saddle, eV": {"r²SCAN": 0.46, "PBEsol": 0.47, "RPBE": 0.43}}, {"hop": 3, "from form": 3, "to form": 3, "moves": ["Si goes 2.71 Å, from Si's site to Si's site"], "saddle, eV": {"r²SCAN": 0.51, "PBEsol": 0.55, "RPBE": 0.53}}, {"hop": 4, "from form": 8, "to form": 3, "moves": ["Rh goes 1.86 Å, from off the sites to Rh's site", "Si swings aside and back"], "saddle, eV": {"r²SCAN": 1.02, "PBEsol": 1.04, "RPBE": 0.94}}, {"hop": 5, "from form": 6, "to form": 6, "moves": ["Si goes 3.85 Å, from Si's site to Si's site"], "saddle, eV": {"r²SCAN": 1.09, "PBEsol": 1.16, "RPBE": 1.01}}, {"hop": 6, "from form": 6, "to form": 8, "moves": ["Rh goes 1.85 Å along about ⟨001⟩, from Rh's site to off the sites"], "saddle, eV": {"r²SCAN": 1.32, "PBEsol": 1.3, "RPBE": 1.18}, "r²SCAN Vineyard prefactor from form 1, THz": 53.0}], "directions": {"in any direction": {"the hops in one period of r²SCAN's route, each in some orientation and sense": [6, 4, 1, 2, 6, 4, 3, 4, 6, 5], "limiting hop": {"r²SCAN": 6, "PBEsol": 6, "RPBE": 6}, "migration barrier, eV": {"r²SCAN": 1.32, "PBEsol": 1.3, "RPBE": 1.18, "spread": "0.13 eV, or 11% of their mean size"}, "form 1 isn't on this route, whose barrier from its own lowest form is, in eV": {"r²SCAN": 1.29, "PBEsol": 1.3, "RPBE": 1.16}, "activation energy, with its formation, eV": {"r²SCAN": 3.42, "PBEsol": 3.75, "RPBE": 3.06, "spread": "0.69 eV, or 20% of their mean size"}, "r²SCAN migration volume": -1.1, "rates": {"r²SCAN unstable mode, i THz": 3.3, "r²SCAN Vineyard prefactor from form 1, in the fixed cell, THz": 53.0, "prefactor with thermal expansion, as used, THz": 28.0, "prefactor in a method with another limiting hop or lowest form, from r²SCAN's vibrations of those, with thermal expansion, as used, THz": {"PBEsol": 42.0}, "log10 of the passages over one such saddle each way, per second, over the number of defects in the lowest form": {"100 °C": {"r²SCAN": -4.4, "PBEsol": -3.9, "RPBE": -2.6, "spread": 1.8}, "300 °C": {"r²SCAN": 1.8, "PBEsol": 2.2, "RPBE": 3.0, "spread": 1.2}, "400 °C": {"r²SCAN": 3.6, "PBEsol": 3.9, "RPBE": 4.6, "spread": 1.0}}}, "log10 of the defect's own diffusion coefficient at 300 °C, in cm²/s": {"r²SCAN": -14.2, "PBEsol": -14.0, "RPBE": -13.1}, "limiting saddle, in r²SCAN": {"moving atoms": [{"element": "Rh", "off the straight line": 0.17, "neighbours": {"Si": "1 at 2.30, 2 at 2.44, 1 at 2.48, 1 at 2.93", "Rh": "2 at 2.85"}, "Bader charge": -0.65, "Bader volume": 18.5}], "structure": {"elements, in order": "Si63Rh63", "positions": [[19.508, 1.5666, 3.0702], [11.0561, -6.4619, 0.9008], [13.3456, -5.7182, 3.9105], [14.7944, 6.2993, 3.0842], [6.2743, -1.5989, 0.7362], [7.784, -3.9527, 1.6078], [8.6349, -0.7549, 3.9483], [5.5426, 1.6981, 2.9242], [6.2382, 3.0484, 0.7709], [7.7817, 0.7363, 1.5964], [8.6301, 3.9546, 3.9583], [24.1414, 1.6104, 7.7508], [15.6316, -6.2908, 5.4156], [7.7655, 0.7475, 6.2717], [18.0168, -5.4351, 8.639], [14.7403, -3.1114, 3.0892], [15.6397, -1.5828, 0.7383], [7.7469, 5.4177, 1.5847], [17.9819, -0.7487, 3.9518], [10.1255, -3.1006, 3.0736], [10.9684, -1.6134, 0.7409], [12.4533, -3.8976, 1.6296], [13.3133, -0.7381, 3.9551], [19.4752, 6.2881, 7.759], [10.9668, -1.5998, 5.4341], [12.4442, -3.9392, 6.274], [13.2648, -0.6739, 8.7193], [10.1082, 1.6036, 3.089], [10.9653, 3.095, 0.7377], [12.4507, 0.7461, 1.607], [13.3059, 3.9474, 3.9444], [10.1245, 1.6083, 7.7918], [10.9629, 3.0808, 5.4277], [12.4521, 0.7455, 6.2981], [13.3045, 3.9101, 8.6053], [10.0838, 6.2696, 3.0861], [10.9952, 7.8011, 0.7719], [12.4397, 5.4276, 1.5932], [13.2342, 8.6859, 3.816], [19.4703, -3.0944, 7.7782], [20.3331, -1.5871, 5.4094], [12.4502, 5.4314, 6.287], [22.6693, -0.7183, 8.5969], [14.7815, -3.0783, 7.7682], [15.634, -1.6075, 5.4434], [17.1209, -3.948, 6.2852], [17.9866, -0.7452, 8.6313], [14.7865, 1.5987, 3.0923], [15.6541, 3.0858, 0.7488], [17.132, 0.7387, 1.6171], [17.989, 3.9354, 3.952], [14.7731, 1.6153, 7.821], [15.6526, 3.0804, 5.4271], [17.1275, 0.7347, 6.2914], [17.9845, 3.943, 8.6273], [14.769, 6.2887, 7.7536], [15.6164, 7.7981, 5.3831], [17.1376, 5.4187, 6.2768], [17.9793, 8.6312, 8.6205], [19.473, 1.6131, 7.7738], [20.401, 3.0375, 5.3677], [21.7607, 0.7806, 6.2688], [22.6711, 3.9572, 8.6385], [12.6202, -7.8435, 2.954], [11.1364, -5.4133, 3.0378], [10.0179, -8.7074, 0.7076], [8.6749, -1.6489, 1.6188], [7.7419, -3.0617, 3.973], [6.3673, -0.7146, 3.0327], [5.4083, -3.973, 0.7118], [8.6674, 3.0528, 1.6417], [7.725, 1.6447, 3.9928], [15.6852, -5.3667, 3.0237], [5.4016, 0.7518, 0.7473], [18.0215, -6.3203, 6.3216], [17.0868, -7.7116, 8.6588], [15.6674, -5.391, 7.7232], [14.5947, -8.6318, 5.2324], [17.9912, -1.6512, 1.6305], [17.0752, -3.0561, 3.9876], [15.6629, -0.7183, 3.066], [14.6564, -4.0914, 0.6974], [13.3539, -1.6195, 1.6132], [12.4124, -3.0056, 3.9971], [10.9978, -0.7049, 3.0466], [10.1104, -4.0213, 0.7323], [13.3435, -1.6161, 6.3466], [12.4095, -3.0486, 8.6536], [11.0079, -0.6818, 7.7328], [10.0826, -4.0033, 5.3587], [13.3345, 3.0605, 1.6324], [12.4235, 1.6278, 3.9738], [10.99, 3.9768, 3.0572], [10.0836, 0.7157, 0.7142], [13.3405, 3.0501, 6.3053], [12.4115, 1.6925, 8.6971], [20.3758, -5.3971, 7.7229], [10.0762, 0.7119, 5.3909], [3.9736, -1.6748, 1.6524], [12.4087, 6.3108, 3.9754], [20.2935, -0.7641, 3.0761], [10.0652, 5.4021, 0.6952], [22.6971, -1.6098, 6.3026], [21.7875, -3.0332, 8.6472], [20.3407, -0.7084, 7.7397], [19.4394, -3.9669, 5.4084], [18.0168, -1.6178, 6.3133], [17.1149, -3.0733, 8.6554], [15.6757, -0.703, 7.7682], [14.7286, -3.9991, 5.3887], [8.6766, -6.3137, 1.6737], [17.0982, 1.6254, 3.9843], [15.6735, 3.9689, 3.058], [14.7678, 0.7168, 0.7127], [18.0423, 3.0339, 6.3116], [17.1107, 1.6348, 8.6614], [15.6991, 3.9812, 7.7085], [14.762, 0.7153, 5.4148], [8.6575, -1.6442, 6.3198], [17.0383, 6.332, 8.6746], [25.0351, -0.6531, 7.6729], [14.7532, 5.4035, 5.3889], [13.3214, -6.3487, 6.305], [21.7817, 1.637, 8.6625], [20.3709, 3.9776, 7.7258], [19.4877, 0.7469, 5.3607]]}}}}, "for reference, copper's vacancy, calculated alike": {"migration barrier, eV": {"r²SCAN": 0.81, "PBEsol": 0.82, "RPBE": 0.69}, "activation energy, with its formation, eV": {"r²SCAN": 1.96, "PBEsol": 2.07, "RPBE": 1.68}}, "doubts": ["Some of these results are doubtful; see the notes after them."], "notes_on_the_results": {"doubts": ["The potential's search left paths untried or unsettled that might be lower."]}, "run_times": ["r²SCAN relaxation of the crystal, and its stresses in each functional, in our DFT code (8 atoms): 77 s on 16 vCPUs (AMD EPYC).", "r²SCAN relaxation in our DFT code (128 atoms): 17 s on 16 vCPUs (AMD EPYC).", "r²SCAN single point, with a search for lower electronic states, in our DFT code (128 atoms): 478 s on 16 vCPUs (AMD EPYC).", "PBEsol single point, with a search for lower electronic states, in our DFT code (128 atoms): 218 s on 16 vCPUs (AMD EPYC).", "RPBE single point, with a search for lower electronic states, in our DFT code (128 atoms): 205 s on 16 vCPUs (Intel Xeon).", "r²SCAN vibrations in our DFT code, 4 runs (126 to 128 atoms): 20 to 1,053 s each on one H200.", "search for forms and paths on a learned potential (126 atoms): 5,884 s on 16 vCPUs (AMD EPYC).", "r²SCAN single points on proposed structures in our DFT code, 6 runs (126 atoms): 268 to 455 s each on 16 vCPUs (AMD EPYC, Intel Xeon).", "r²SCAN relaxation in our DFT code, 11 runs (126 atoms): 9 to 15 s each on one H200.", "r²SCAN climbing-image elastic band in our DFT code, 11 runs (126 atoms): 20 to 47 s each on one H200.", "r²SCAN single point, with a search for lower electronic states, in our DFT code, 14 runs (126 atoms): 19 to 33 s each on one H200.", "PBEsol single point, with a search for lower electronic states, in our DFT code, 14 runs (126 atoms): 13 to 25 s each on one H200.", "RPBE single point, with a search for lower electronic states, in our DFT code, 14 runs (126 atoms): 13 to 24 s each on one H200."]}